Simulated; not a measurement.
{"formula": "Sr2Ag6Zn3", "space_group": "R-3c", "property": "plasma frequency and Fermi velocity", "method": {"name": "r²SCAN", "program": "The DFT code and BoltzTraP2 26.3.1", "known_error": "In our tests on 28 metals, its plasma frequencies missed the measured ones by 13% in the median and were mostly too high, most of all in the magnets Fe and FeSn, at 1.7 and 2.6 times the measured."}, "notes": ["BoltzTraP2 interpolated the bands from 3009 irreducible k-points. The sums over the Fermi surface are at 300 K, without spin–orbit coupling. The plasma frequency is Drude's, unscreened. All electrons are taken to have one mean free path λ, which isn't calculated. Correlations that make electrons heavier are left out."], "values": {"plasma_frequency_eV": 4.82, "rms_fermi_velocity_1e5_m_per_s": 6.89, "resistivity_times_mean_free_path_1e-16_ohm_m2": 15.4, "lowest_plasma_frequency_eV": 4.77, "highest_plasma_frequency_eV": 4.92, "resistivity_times_mean_free_path_along_best_axis_1e-16_ohm_m2": 14.8, "resistivity_times_mean_free_path_along_worst_axis_1e-16_ohm_m2": 15.7}, "structure": {"cell": {"a": 8.505, "c": 21.976}, "sites": [["Sr", "12c", 0, 0, 0.0929], ["Ag", "36f", 0.0142, 0.3691, 0.3489], ["Zn", "18e", 0.1833, 0, 0.25]], "relaxed_in": "r²SCAN", "starting_structure": "a guess, made by putting other elements into another crystal's structure, and relaxing or resizing it with learned potentials"}, "ground_state": {"method": "r²SCAN", "program": "dft", "energy_above_hull_meV_per_atom": 0, "magnetic_order": "none"}, "notes_on_the_results": {"notes": ["The plasma frequency is 4.77 eV in the ab plane and 4.92 along c, with a root mean square of 4.82. On their own k-mesh, these sums have 0.39 states per eV and atom at the Fermi level.", "The resistivity times λ is 15.7 × 10⁻¹⁶ Ω m² in the ab plane and 14.8 along c, with a harmonic mean of 15.4."]}, "run_times": {"this_property": ["r²SCAN single point with band energies, 16 runs (22 atoms, 100 k-points): from 24 s (bands at 55 k-points) to 2.7 min (bands at 320 k-points) on 16 vCPUs, summing to 18 min.", "BoltzTraP2, band interpolation and Boltzmann transport, 6 runs (22 atoms): from 3 s (8 bands, 28 irreducible k-points) to 76 s (8 bands, 3,009 irreducible k-points) on 4 vCPUs (AMD EPYC), summing to 1.8 min.", "Together these used 5.0 vCPU-hours."]}}